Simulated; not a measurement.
{"series": "Wet etching by HF₂⁻, with 3 further water molecules: A bond under the dimer of a nine-atom cage cut from Si(100) and capped with H", "what_changes": "the centre's groups", "about": "These values are gathered from the members' own records, and the series may have further members that aren't given here. A pair of members is compared in the methods that have both. The methods disagree on it if two put it in opposite orders, each by more than any stated margin, and it's otherwise too close to tell if one is within that margin. Signs are counted likewise. A percentage is null where the mean size is within the margin. Agreement between methods doesn't show that they're right.", "quantities": [{"quantity": "the free-energy barrier at 25 °C, in kJ/mol, as the largest rise from the separate reactants, their complex or an intermediate", "methods_and_checks": ["Each cluster is a free molecule, whose name gives the bond that breaks after a dash, or as atoms 1 and 2 of its SMILES, and one step's rate isn't a film's etch rate. The functionals' values are def2-TZVPD single points by PySCF 2.15.1, in SMD water unless another continuum is named, on B3LYP-D4's structures, which a learned potential proposed, and with B3LYP-D4's vibrations. Any CCSD(T) is Psi4 1.11's DLPNO, with MP2's correction to the basis limit and ωB97M-V's solvation. The separate reactants are the cluster alone, and the etchant with its waters, each at 1 mol/L but for water, which is pure. Every method's barrier is along the path whose top is the lowest found by ωB97M-V, though it may start from a minimum beside that path, and every method's highest free energy is on that same path, which needn't be the lowest by the other methods. These calculations missed their check against measurements. ωB97M-V's barriers are 13 kJ/mol (17%) off on average for molecules in water, and order 49 of 53 clearly different pairs rightly, but its differences are about as far off as the measured ones are large. Against films' etch rates it's 27 kJ/mol (30%) off for Si, Ge and their compounds, and 44 (54%) too low for metals' oxides. It orders only 24 of 35 clear pairs of films rightly, and wrongly makes nitride faster than silica in dilute HF, and Ge slower than Si in H₂O₂."], "members": [{"member": "SiH–Si under the dimer of a nine-atom cage cut from Si(100) and capped with H", "note": "Associative.", "ωB97M-V": 113.0, "PBE0-D3(BJ)": 119.5, "LC-ωPBE-D3(BJ)": 134.1, "ωB97M-V in C-PCM": 112.6}, {"member": "Si(OH)–Si under the dimer of a nine-atom cage cut from Si(100) and capped with H", "note": "Associative.", "ωB97M-V": 66.6, "PBE0-D3(BJ)": 69.3, "r²SCAN-D4": 63.2, "LC-ωPBE-D3(BJ)": 91.3, "ωB97M-V in C-PCM": 61.2}, {"member": "SiF–Si under the dimer of a nine-atom cage cut from Si(100) and capped with H", "note": "Associative. Its record lists a doubt.", "ωB97M-V": 75.1, "PBE0-D3(BJ)": 91.1, "LC-ωPBE-D3(BJ)": 111.7, "ωB97M-V in C-PCM": 71.4}]}, {"quantity": "the path's highest free energy above the separate reactants at 25 °C, in kJ/mol", "methods_and_checks": ["Each cluster is a free molecule, whose name gives the bond that breaks after a dash, or as atoms 1 and 2 of its SMILES, and one step's rate isn't a film's etch rate. The functionals' values are def2-TZVPD single points by PySCF 2.15.1, in SMD water unless another continuum is named, on B3LYP-D4's structures, which a learned potential proposed, and with B3LYP-D4's vibrations. Any CCSD(T) is Psi4 1.11's DLPNO, with MP2's correction to the basis limit and ωB97M-V's solvation. The separate reactants are the cluster alone, and the etchant with its waters, each at 1 mol/L but for water, which is pure. Every method's barrier is along the path whose top is the lowest found by ωB97M-V, though it may start from a minimum beside that path, and every method's highest free energy is on that same path, which needn't be the lowest by the other methods. These calculations missed their check against measurements. ωB97M-V's barriers are 13 kJ/mol (17%) off on average for molecules in water, and order 49 of 53 clearly different pairs rightly, but its differences are about as far off as the measured ones are large. Against films' etch rates it's 27 kJ/mol (30%) off for Si, Ge and their compounds, and 44 (54%) too low for metals' oxides. It orders only 24 of 35 clear pairs of films rightly, and wrongly makes nitride faster than silica in dilute HF, and Ge slower than Si in H₂O₂."], "members": [{"member": "SiH–Si under the dimer of a nine-atom cage cut from Si(100) and capped with H", "ωB97M-V": 113.0, "PBE0-D3(BJ)": 119.5, "LC-ωPBE-D3(BJ)": 134.1, "ωB97M-V in C-PCM": 112.6}, {"member": "Si(OH)–Si under the dimer of a nine-atom cage cut from Si(100) and capped with H", "ωB97M-V": 66.6, "PBE0-D3(BJ)": 69.3, "r²SCAN-D4": 63.2, "LC-ωPBE-D3(BJ)": 91.3, "ωB97M-V in C-PCM": 61.2}, {"member": "SiF–Si under the dimer of a nine-atom cage cut from Si(100) and capped with H", "ωB97M-V": 75.1, "PBE0-D3(BJ)": 91.1, "LC-ωPBE-D3(BJ)": 111.7, "ωB97M-V in C-PCM": 71.4}]}]}